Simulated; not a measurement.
{"property": "how strain changes a point defect's energies", "host": "3C-SiC", "formula": "SiC", "defect": "a vacancy of C paired with a vacancy of C", "symbol": "v_C–v_C", "method": "Plane-wave PAW DFT, in a supercell of 256 sites with one k-point away from Γ, Gaussian smearing of 0.01 eV and no symmetry, at 0 K and without vibrations, dispersion or spin–orbit coupling. Each charge starts from its own lowest site, structure and spin, which a search of many sites, rebonded shapes and random moves had found in r²SCAN and HSE06, without strain and with an older build. Other low shapes or spins were tried again here, and any that came lower was taken. HSE06 relaxed the atoms to 0.005 eV/Å without strain, and to 0.01 at each strain of the series. DD-r²SCAN and r²SCAN each moved the atoms again, without strain. Each method has its own lattice and elastic constants, and its cutoff's middle is 390 eV in HSE06, 450 eV in DD-r²SCAN and 450 eV in r²SCAN. DD-r²SCAN is a dielectric-dependent global hybrid on r²SCAN, whose 15.3% of exact exchange is the inverse of r²SCAN's optical permittivity. G₀W₀ gives only the slope of the host's gap, on r²SCAN's orbitals and lattice and among 6×6×6 k-points. Each relaxed cell was searched for lower electronic states, with an open shell's net spin held. A strained one starts from the unstrained structure and magnetic order, so another form may come lower under strain. Dipoles come from the stress less the perfect supercell's, averaged over the defect's own symmetry. Charged formation energies have Kumagai and Oba's correction, with r²SCAN's static permittivity and its slope in the strain. Their dipoles take the band edge's own slope, in place of the program's estimated offset.", "known_error": "Against measurements, and as a share of their mean size, HSE06 missed the volumes of 12 dopants in Si, Ge, GaAs and diamond by 20% on average, the pressure shifts of 16 levels in Si, Ge, GaAs and InP by 19%, and the traceless dipoles of 6 defects in Si and diamond by 26%, with every clear sign right. Most of those levels' shifts are largely the band's own. No other host was checked, and so no oxide or nitride.", "definitions": "Strain and stress are positive in tension. The conventional cell's a lies along x and its b in the plane of x and y, and tensors are listed as xx, yy, zz, yz, xz and xy. The elastic dipole is minus the formation energy's slope in the strain, with the atoms' chemical potentials fixed. The relaxation volume is that energy's slope in the pressure, where 1 Å³ is 6.24 meV/GPa. It's the crystal's change of volume at a fixed number of sites. An atom's listed neighbours are only its nearest, and may leave out bonds that are over about a tenth longer. So these volumes and the series leave out the new site that a vacancy's atom may take elsewhere, which its formation volume and enthalpy would include. A charged defect's values depend on where its electrons go, and have the Fermi level tied to the valence band's top unless they name the conduction band. Where a strain splits either edge, dipoles and slopes take its mean, while the series takes the highest valence state and the lowest conduction one. Under biaxial strain the crystal is a film on the named plane with a free face, and under uniaxial stress a bar along the named direction with free sides, both by linear elasticity. Slopes are for the printed orientation under each equivalent plane or direction. The series takes at each sign the one that lowers the energy most, as if the defect could turn. Each charge is oriented and turned by itself, so the difference of two charges' printed slopes needn't be a level's.", "notes": ["By the search it can also take the charge +3 and +4, at which it wasn't strained."], "host_crystal": {"space_group": "F-43m", "a_b_c_Å": {"HSE06": [4.349, 4.349, 4.349], "DD-r²SCAN": [4.344, 4.344, 4.344], "r²SCAN": [4.357, 4.357, 4.357]}, "volume_per_atom_Å3": {"HSE06": 10.28, "DD-r²SCAN": 10.25, "r²SCAN": 10.34}, "bulk_modulus_GPa": {"HSE06": 232, "DD-r²SCAN": 235, "r²SCAN": 226}, "elastic_constants_in_HSE06_GPa": {"C11": 416, "C12": 140, "C44": 259}, "band_gap_eV": {"HSE06": 2.22, "DD-r²SCAN": 2.6, "r²SCAN": 1.72}, "gap_under_pressure_meV_per_GPa": {"HSE06": -2.6, "DD-r²SCAN": -1.9, "r²SCAN": -2.8, "G₀W₀": -0.7}, "dipole_to_add_per_unit_charge_for_the_conduction_band_in_HSE06_eV": [-0.6, -0.6, -0.6, 0.0, 0.0, 0.0]}, "states": [{"charge": 2, "net_spin_μB": 0, "structure_in_HSE06": {"point_group_within_0.04_Å": "m", "in_words": "A site of C, which in the perfect crystal has 4 neighbours at a mean 1.88 Å, is empty, with 1 Si at 1.39 Å and 3 Si at 1.98 to 2.00 Å from its middle. A site of C, which in the perfect crystal has 4 neighbours at a mean 1.88 Å, is empty, with 3 Si at 1.91 to 1.96 Å and 1 Si at 2.45 Å from its middle. The host's other largest moves are Si by 0.66 Å.", "nearest_atoms_Å": ["Si 0.47 1.09 -0.47", "Si -2.21 -1.12 0.03", "Si -0.03 -1.12 2.21", "Si -2.24 1.10 2.24", "Si 2.17 -1.17 0.10", "Si -0.10 -1.17 -2.17", "Si 2.17 1.29 -2.17"]}, "elastic_dipole_eV": {"HSE06": [-5.6, 0.1, -5.6, -13.3, -3.4, 13.3], "DD-r²SCAN": [-5.1, 0.7, -5.1, -13.6, -3.2, 13.6], "r²SCAN": [-4.4, 1.0, -4.4, -13.2, -3.0, 13.2]}, "relaxation_volume_Å3": {"HSE06": -2.5, "DD-r²SCAN": -2.2, "r²SCAN": -1.8}, "relaxation_volume_with_the_Fermi_level_at_the_conduction_band_Å3": {"HSE06": -3.4, "DD-r²SCAN": -2.8, "r²SCAN": -2.7}, "slopes_of_the_formation_energy": {"meV_per_%_of_biaxial_strain": {"(0 0 1), (1 0 0)": {"HSE06": 17, "DD-r²SCAN": 11, "r²SCAN": 5}, "(0 1 0)": {"HSE06": 112, "DD-r²SCAN": 106, "r²SCAN": 94}}, "meV_per_%_of_strain_under_uniaxial_stress": {"[1 1 0], [0 1 -1]": {"HSE06": -116, "DD-r²SCAN": -122, "r²SCAN": -121}, "[1 -1 0], [0 1 1]": {"HSE06": 134, "DD-r²SCAN": 134, "r²SCAN": 127}, "[1 0 -1]": {"HSE06": 27, "DD-r²SCAN": 27, "r²SCAN": 22}, "[1 0 1]": {"HSE06": 91, "DD-r²SCAN": 86, "r²SCAN": 78}}}}, {"charge": 1, "net_spin_μB": 1, "structure_in_HSE06": {"point_group_within_0.04_Å": "m", "in_words": "A site of C, which in the perfect crystal has 4 neighbours at a mean 1.88 Å, is empty, with 1 Si at 1.22 Å and 3 Si at 1.91 to 1.98 Å from its middle. A site of C, which in the perfect crystal has 4 neighbours at a mean 1.88 Å, is empty, with 3 Si at 1.92 to 1.93 Å and 1 Si at 2.43 Å from its middle. The host's other largest moves are Si by 0.74 Å. The largest moments, in μB, are 0.20 on Si, 0.19 on Si and 0.12 on Si.", "nearest_atoms_Å": ["Si 0.51 0.91 -0.50", "Si 2.15 -1.05 0.11", "Si -2.21 -1.12 0.02", "Si -0.02 -1.12 2.21", "Si -0.10 -1.05 -2.15", "Si -2.22 1.07 2.22", "Si 2.17 1.25 -2.17"]}, "elastic_dipole_eV": {"HSE06": [-3.8, -6.3, -3.8, -14.2, 1.2, 14.2], "DD-r²SCAN": [-3.3, -5.8, -3.3, -14.5, 1.4, 14.5], "r²SCAN": [-2.8, -5.4, -2.8, -14.0, 1.4, 14.0]}, "relaxation_volume_Å3": {"HSE06": -3.2, "DD-r²SCAN": -2.8, "r²SCAN": -2.6}, "relaxation_volume_with_the_Fermi_level_at_the_conduction_band_Å3": {"HSE06": -3.6, "DD-r²SCAN": -3.1, "r²SCAN": -3.1}, "slopes_of_the_formation_energy": {"meV_per_%_of_biaxial_strain": {"(0 0 1), (1 0 0)": {"HSE06": 75, "DD-r²SCAN": 70, "r²SCAN": 64}, "(0 1 0)": {"HSE06": 34, "DD-r²SCAN": 27, "r²SCAN": 21}}, "meV_per_%_of_strain_under_uniaxial_stress": {"[1 1 0], [0 1 -1]": {"HSE06": -94, "DD-r²SCAN": -99, "r²SCAN": -98}, "[1 -1 0], [0 1 1]": {"HSE06": 173, "DD-r²SCAN": 173, "r²SCAN": 166}, "[1 0 -1]": {"HSE06": 29, "DD-r²SCAN": 27, "r²SCAN": 24}, "[1 0 1]": {"HSE06": 7, "DD-r²SCAN": 1, "r²SCAN": -2}}}}, {"charge": 0, "net_spin_μB": 0, "structure_in_HSE06": {"point_group_within_0.04_Å": "m", "in_words": "One Si lies between the sites, with 2 C at 2.13 Å and 3 Si at 2.33 to 2.44 Å. A site of C, which in the perfect crystal has 4 neighbours at a mean 1.88 Å, is empty, with 3 Si at 1.87 to 1.95 Å from its middle. A site of C, which in the perfect crystal has 4 neighbours at a mean 1.88 Å, is empty, with 3 Si at 1.91 to 1.92 Å from its middle. A site of Si, which in the perfect crystal has 4 neighbours at a mean 1.88 Å, is empty, with 2 C at 1.81 Å from its middle.", "nearest_atoms_Å": ["Si 0.41 0.29 -0.41", "C -1.14 1.63 -0.99", "C 0.99 1.63 1.14", "Si 2.00 -1.44 0.25", "Si -0.25 -1.44 -2.00", "Si -2.35 0.60 2.35", "Si -2.35 -1.58 0.14", "Si -0.14 -1.58 2.35", "Si 2.03 0.75 -2.03"]}, "elastic_dipole_eV": {"HSE06": [-1.4, -8.0, -1.4, -13.9, 4.8, 13.9], "DD-r²SCAN": [-0.5, -7.4, -0.5, -14.3, 5.1, 14.3], "r²SCAN": [-0.2, -7.1, -0.2, -13.7, 5.1, 13.7]}, "relaxation_volume_Å3": {"HSE06": -2.5, "DD-r²SCAN": -1.9, "r²SCAN": -1.8}, "slopes_of_the_formation_energy": {"meV_per_%_of_biaxial_strain": {"(0 0 1), (1 0 0)": {"HSE06": 85, "DD-r²SCAN": 76, "r²SCAN": 71}, "(0 1 0)": {"HSE06": -26, "DD-r²SCAN": -38, "r²SCAN": -41}}, "meV_per_%_of_strain_under_uniaxial_stress": {"[1 1 0], [0 1 -1]": {"HSE06": -86, "DD-r²SCAN": -93, "r²SCAN": -91}, "[1 -1 0], [0 1 1]": {"HSE06": 176, "DD-r²SCAN": 174, "r²SCAN": 167}, "[1 0 -1]": {"HSE06": 32, "DD-r²SCAN": 28, "r²SCAN": 26}, "[1 0 1]": {"HSE06": -59, "DD-r²SCAN": -69, "r²SCAN": -70}}}}], "levels": [{"transition": "(+2/+1)", "above_the_valence_band_eV": {"HSE06": 1.41, "DD-r²SCAN": 1.48, "r²SCAN": 0.97}, "growth_of_its_distance_from_the_valence_band_meV_per_GPa": {"HSE06": -4, "DD-r²SCAN": -4, "r²SCAN": -5}, "growth_of_its_distance_from_the_conduction_band_meV_per_GPa": {"HSE06": 2, "DD-r²SCAN": 2, "r²SCAN": 2}}, {"transition": "(+1/0)", "above_the_valence_band_eV": {"HSE06": 1.81, "DD-r²SCAN": 1.98, "r²SCAN": 1.43}, "growth_of_its_distance_from_the_valence_band_meV_per_GPa": {"HSE06": 4, "DD-r²SCAN": 6, "r²SCAN": 5}, "growth_of_its_distance_from_the_conduction_band_meV_per_GPa": {"HSE06": -7, "DD-r²SCAN": -7, "r²SCAN": -8}}], "agreement_of_the_methods": "Each of the defect's volumes and slopes has 3 methods. Of the 25 that aren't close to zero, they agree on every sign, and their range is a median 16% of the largest size. They agree on the order of the charges' volumes.", "series_in_HSE06": {"hydrostatic_pressure": {"volume_change_%": [-1.5, 0.0, 1.5], "pressure_GPa": [3.59, 0.0, -3.38], "band_gap_eV": [2.214, 2.224, 2.232], "charge_+2": {"change_in_formation_energy_meV": [-64, 0, 42], "the_same_at_the_conduction_band_meV": [-83, 0, 59], "mean_distance_from_an_empty_site_of_C_to_its_neighbours_Å": [1.927, 1.948, 1.969]}, "charge_+1": {"change_in_formation_energy_meV": [-79, 0, 58], "the_same_at_the_conduction_band_meV": [-89, 0, 66], "mean_distance_from_an_empty_site_of_C_to_its_neighbours_Å": [1.883, 1.901, 1.919]}, "charge_0": {"change_in_formation_energy_meV": [-65, 0, 43], "mean_distance_from_an_empty_site_of_C_to_its_neighbours_less_any_that_has_left_its_site_Å": [1.887, 1.907, 1.926]}, "(+2/+1)_above_the_valence_band_eV": [1.395, 1.41, 1.426], "(+1/0)_above_the_valence_band_eV": [1.825, 1.811, 1.796]}, "biaxial_strain_on_(0 0 1)_unless_another_is_named": {"strain_%": [-2.0, -1.0, 0.0, 1.0, 2.0], "stress_GPa": [-9.89, -4.78, 0.0, 4.47, 8.65], "volume_change_per_unit_strain": 1.33, "band_gap_eV": [2.02, 2.123, 2.224, 2.052, 1.89], "rise_of_the_valence_top_beyond_its_mean_slope_meV": [89, 42, 0, 77, 153], "what_spin–orbit_coupling_would_add_to_that_rise_meV": [-1, -1, 0, -5, -6], "charge_+2": {"plane": ["(0 1 0)", "(0 1 0)", null, "(0 0 1)", "(0 0 1)"], "change_in_formation_energy_meV": [-148, -52, 0, 146, 244], "the_same_at_the_conduction_band_meV": [-556, -253, 0, -197, -423], "mean_distance_from_an_empty_site_of_C_to_its_neighbours_Å": [1.919, 1.933, 1.948, 1.968, 1.987]}, "charge_+1": {"plane": ["(0 0 1)", "(0 0 1)", null, "(0 1 0)", "(0 1 0)"], "change_in_formation_energy_meV": [-193, -65, 0, 92, 146], "the_same_at_the_conduction_band_meV": [-397, -165, 0, -80, -187], "mean_distance_from_an_empty_site_of_C_to_its_neighbours_Å": [1.869, 1.885, 1.901, 1.917, 1.933]}, "charge_0": {"plane": ["(0 0 1)", "(0 0 1)", null, "(0 1 0)", "(0 1 0)"], "change_in_formation_energy_meV": [-291, -114, 0, -45, -124], "mean_distance_from_an_empty_site_of_C_to_its_neighbours_less_any_that_has_left_its_site_Å": [1.873, 1.89, 1.907, 1.925, 1.943]}, "(+2/+1)_above_the_valence_band_eV": [1.365, 1.397, 1.41, 1.356, 1.312], "(+1/0)_above_the_valence_band_eV": [1.713, 1.762, 1.811, 1.674, 1.541]}, "uniaxial_stress_along_[1 1 0]_unless_another_is_named": {"strain_%": [-1.0, 0.0, 1.0], "stress_GPa": [-5.02, 0.0, 4.76], "volume_change_per_unit_strain": 0.7, "band_gap_eV": [2.122, 2.224, 2.128], "rise_of_the_valence_top_beyond_its_mean_slope_meV": [70, 0, 40], "what_spin–orbit_coupling_would_add_to_that_rise_meV": [-6, 0, -4], "charge_+2": {"direction": ["[1 -1 0]", null, "[1 1 0]"], "change_in_formation_energy_meV": [-14, 0, -46], "the_same_at_the_conduction_band_meV": [-218, 0, -237], "mean_distance_from_an_empty_site_of_C_to_its_neighbours_Å": [1.939, 1.948, 1.959]}, "charge_+1": {"direction": ["[1 -1 0]", null, "[1 1 0]"], "change_in_formation_energy_meV": [-131, 0, -64], "the_same_at_the_conduction_band_meV": [-233, 0, -160], "mean_distance_from_an_empty_site_of_C_to_its_neighbours_Å": [1.895, 1.901, 1.911]}, "charge_0": {"direction": ["[1 -1 0]", null, "[1 1 0]"], "change_in_formation_energy_meV": [-199, 0, -97], "mean_distance_from_an_empty_site_of_C_to_its_neighbours_less_any_that_has_left_its_site_Å": [1.899, 1.907, 1.917]}, "(+2/+1)_above_the_valence_band_eV": [1.293, 1.41, 1.391], "(+1/0)_above_the_valence_band_eV": [1.743, 1.811, 1.779]}}, "run_times": ["r²SCAN relaxation and search for lower states of the perfect supercell, in the DFT code (256 atoms): 128 s on 8 vCPUs (AMD EPYC).", "r²SCAN relaxation, in the DFT code, 6 runs (254 atoms): 54 to 177 s each on 8 vCPUs (AMD EPYC).", "HSE06 relaxation and search for lower states of the perfect supercell, in the DFT code (256 atoms): 32 s on one H200.", "HSE06 relaxation and search for lower states, in the DFT code, 3 runs (254 atoms): 28 to 30 s each on one H200.", "HSE06 relaxations and searches for lower states under strain of the perfect supercell, in the DFT code, 4 runs (256 atoms): 43 to 72 s each on one H200.", "HSE06 relaxations and searches for lower states under strain of the perfect supercell, in the DFT code (256 atoms): 48 s on one H100.", "HSE06 relaxations and searches for lower states under strain, in the DFT code, 2 runs (254 atoms): 171 to 199 s each on one H200.", "HSE06 relaxations and searches for lower states under strain, in the DFT code (254 atoms): 176 s on one H100.", "DD-r²SCAN relaxation and search for lower states of the perfect supercell, in the DFT code (256 atoms): 35 s on one H200.", "DD-r²SCAN relaxation and search for lower states, in the DFT code, 2 runs (254 atoms): 40 to 52 s each on one H200.", "DD-r²SCAN relaxation and search for lower states, in the DFT code (254 atoms): 39 s on one H100.", "r²SCAN relaxation and search for lower states, in the DFT code, 3 runs (254 atoms): 268 to 419 s each on 8 vCPUs (AMD EPYC)."]}